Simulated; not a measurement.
{"material": "Fm-3m Ca(111) on P-42₁m BaS₃(101)", "family": "metals on semiconductors and insulators", "design": {"substrate": "BaS3", "film": "Ca", "fit": 1}, "method": "Our DFT code. r²SCAN+rVV10 with PAW at 480 eV and a dipole correction, on two stoichiometric slabs that meet at one interface, in vacuum. A metal's slab is about 12 Å thick, and another's about 18 to 22 Å, or less in the densest crystals. The learned potential PET-MAD, with D3, thins the strained film, relaxes each slab's far face, and searches the placings of a few stored endings. It moves a magnetic metal, and some other magnets, only as a whole, and those thin as a usual metal does. For up to three pairs of endings, DFT then relaxes up to 6 Å on each side of the interface, with the rest of the film rigid, and the same atoms of each slab alone. The values are those of the pair with the highest work of separation less the cost of its two cuts, which is the potential's less what the bare slabs gain in DFT. Band edges are the unstrained bulk crystals' in HSE06, plus spin–orbit shifts from r²SCAN in VASP where an element is as heavy as Cu (in a magnet, only with Se, Br, Te or I). They are lined up by the atoms' potentials in each slab's middle, and followed to the interface along any field there. Where a metal's carriers enter r²SCAN's own bands, they are read just behind the relaxed atoms. The crystals were relaxed once beforehand in VASP's r²SCAN+rVV10, and PET-MAD ranked their faces.", "check_against_measurements": {"summary": "The barriers were compared with published measurements on 249 pairs, whatever face was measured and with a pair's two barriers related by its measured gap, and were 0.45 eV off for electrons and 0.53 for holes (root mean square), with the largest misses on wide gaps. Their differences between two substrates under one metal beat predicting none, though for electrons only narrowly without the gaps of over 5 eV, but those between two metals on one substrate didn't: they were 0.44 eV off against 0.38, though 70% of those measured at 0.2 eV or more had the right sign. The works were compared with those of 62 pairs, mostly from liquid drops on ceramics or glass and then raised by 28% (the median by which the solid metals' calculated surface energies exceed their liquids' measured surface tensions), and were 0.76 J/m² too high on average, most of all on nitrides, SiC and diamond, and their differences were worse than predicting none (1.04 against 0.54 J/m²). The dipole is unchecked. Where two metals' barriers were calculated to differ by 0.65 eV or more, the measured difference was typically a third of that, so a ranking of metals is the calculation's, and may not hold in real contacts. The 25 electron barriers that were calculated at 0.6 eV or less, with 1.5 eV or more for holes, were 0.5 eV too low on average. About a fifth of the library was added after this comparison: most of its magnets, ordered alloys and semimetals, every crystal of over 24 atoms, and those with Pr, Nd or a noble gas. Eleven electron barriers with those metals, seven of them Cr's, were then 0.77 eV off, or 0.43 without Cr on BN, which was 2.2 eV too low. Three more were stopped unfinished.", "properties": {"electron barrier": {"bar": "missed, with an error in a change of substrate of 0.63 eV, against a bar of 0.40 and 1.31 for predicting no change", "least_change_taken_as_resolved": "0.65 eV"}, "hole barrier": {"bar": "missed, with an error in a change of substrate of 0.80 eV, against a bar of 0.40 and 1.71 for predicting no change", "least_change_taken_as_resolved": "0.8 eV"}}, "failed": {"a barrier's change between two metals on one substrate": "an error of 0.44 eV, against a bar of 0.40 and 0.38 for predicting no change", "work of separation": "an error in a change of 1.04 J/m², against a bar of 0.45 and 0.54 for predicting no change"}}, "known_limit": "Against measurements of liquid metals on crystals with a gap, this method's works of separation did worse than predicting no change. They are those of ideal, clean faces, and can be many times the measured ones, above all on diamond, SiC and nitrides.", "no_result": "In the learned potential PET-MAD the two crystals' atoms mix at once, so the search found no abrupt interface.", "run_times": ["HSE06 band edges of a bulk crystal in our DFT code (8 atoms): 15 s on 16 vCPUs (Intel Xeon).", "r²SCAN+rVV10 potentials and edges of a bulk crystal in our DFT code (8 atoms): 10 s on 16 vCPUs (Intel Xeon)."]}